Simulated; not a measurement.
{"formula": "PbB12H12", "space_group": "P31c", "property": "Bader charges", "method": {"name": "r²SCAN, with Bader's analysis of the density", "program": "our DFT code", "known_error": "In our tests on over 100 crystals, our DFT code's and VASP's mean charges of an element differed by 0.01 e in the median, and by about 0.3 e at most, in perchlorates, where our DFT code's match a calculation with all the electrons."}, "notes": ["Sites are numbered by element in the order of the structure's list, and are given only where an element's atoms differ by 0.05 e or more.", "A Bader charge is not an oxidation state: in a salt it's usually smaller, and in an alloy it also counts how the atoms share the space.", "Our own script averages the atoms' charges, and gives any maximum of the density on a bond between two like atoms of a non-metal or metalloid to those atoms.", "The values leave out spin–orbit coupling.", "The remaining notes are on the crystal's structure and ground state.", "The gap in r²SCAN is typically 20 to 30% too narrow, by our tests.", "With spin–orbit coupling a gap in r²SCAN is usually too narrow, so it needn't be nearer the real one than the gap without."], "values": {"mean_charges_e": {"Pb": 1.41, "B": 0.5, "H": -0.62}, "charges_of_unlike_sites_e": {"B1": 0.47, "B2": 0.57, "B3": 0.48, "B4": 0.5}, "mean_basin_volumes_Å3": {"Pb": 22.7, "B": 6.6, "H": 10.5}}, "structure": {"cell": {"a": 7.058, "c": 11.474}, "sites": [["Pb", "2b", "1/3", "2/3", -0.0087], ["B", "6c", 0.0721, 0.4754, 0.3353], ["B", "6c", 0.1402, 0.7367, 0.3915], ["B", "6c", 0.1719, 0.5468, 0.4796], ["B", "6c", 0.2144, 0.7103, 0.2468], ["H", "6c", 0.005, 0.7862, 0.4124], ["H", "6c", 0.0614, 0.4617, 0.5639], ["H", "6c", 0.1128, 0.452, 0.812], ["H", "6c", 0.1294, 0.7427, 0.1644]], "relaxed_in": "r²SCAN", "starting_structure": "a guess, made by putting other elements into another crystal's structure, and relaxing or resizing it with learned potentials"}, "ground_state": {"method": "r²SCAN", "program": "our DFT code", "energy_above_hull_meV_per_atom": 0, "magnetic_order": "none"}, "notes_on_the_results": {"notes": ["The basins leave out 8% of the cell, where the density is under 0.001 electrons per bohr³."]}, "run_times": {"this_property": ["Our DFT code, r²SCAN single point with Bader charges (50 atoms, 81 k-points): 18 s on 16 vCPUs (Intel Xeon)."]}}